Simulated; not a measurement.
{"series": "Diffusion of N along grain boundaries of Ag (fcc)", "what_changes": "the boundary", "about": "These values are gathered from the members' own records, and the series may have further members that aren't given here. A pair of members is compared in the methods that have both. The methods disagree on it if two put it in opposite orders, each by more than any stated margin, and it's otherwise too close to tell if one is within that margin. Signs are counted likewise. A percentage is null where the mean size is within the margin. Agreement between methods doesn't show that they're right.", "quantities": [{"quantity": "activation energy in the easiest direction, in eV", "methods_and_checks": ["r²SCAN forms and saddles in the DFT code, from a learned potential's search, with the other methods as single points on those structures, scaled to their own lattices. They're at 0 K, with one defect in a small periodic cell. Each activation energy counts from the lowest state in its own cell, so a boundary that binds the mover can have a higher one than the crystal and still carry more. H, B, C, N and O were made to travel only as interstitials. This sort missed its lab check, of activation energies in metals. Differences between guests in one metal were off by 0.41 eV, or 148% of their measured size. Differences between metals' self-diffusion were off by 0.50 eV, or 54% of their measured size. Most guests' measurements are of the triple product, which includes segregation, and were compared with the route's top over the guest in the perfect crystal. The median of three of our higher-energy boundaries stood for a polycrystal. Each was taken in its easiest direction, though a real polycrystal needs the harder ones too."], "members": [{"member": "Σ11 (113)[1-10] symmetric tilt boundary", "r²SCAN": 0.71, "PBEsol": 0.79, "RPBE": 0.53}, {"member": "Σ5 (310)[001] symmetric tilt boundary", "r²SCAN": 0.4, "PBEsol": 0.38, "RPBE": 0.32}, {"member": "Σ5 (210)[001] symmetric tilt boundary", "r²SCAN": 0.29, "PBEsol": 0.27, "RPBE": 0.23}], "agreement": {"margin": 0.05, "all methods": {"on_each_member's_sign": {"agree": 3, "disagree": 0}, "on_each_pair's_order": {"agree": 3, "disagree": 0}}, "PBEsol against r²SCAN": {"on_each_member's_sign": {"agree": 3, "disagree": 0}, "on_each_pair's_order": {"agree": 3, "disagree": 0}, "mean_difference": 0.0133, "mean_absolute_difference_as_percent_of_the_mean_size": 8.6, "mean_absolute_difference_in_changes_between_members_as_percent_of_their_mean_size": 23.8}, "RPBE against r²SCAN": {"on_each_member's_sign": {"agree": 3, "disagree": 0}, "on_each_pair's_order": {"agree": 3, "disagree": 0}, "mean_difference": -0.107, "mean_absolute_difference_as_percent_of_the_mean_size": 22.9, "mean_absolute_difference_in_changes_between_members_as_percent_of_their_mean_size": 28.6}}}, {"quantity": "segregation energy of the lowest state, in eV (negative where it's bound)", "methods_and_checks": ["r²SCAN forms and saddles in the DFT code, from a learned potential's search, with the other methods as single points on those structures, scaled to their own lattices. They're at 0 K, with one defect in a small periodic cell. Each activation energy counts from the lowest state in its own cell, so a boundary that binds the mover can have a higher one than the crystal and still carry more. H, B, C, N and O were made to travel only as interstitials. This sort missed its lab check, of activation energies in metals. Differences between guests in one metal were off by 0.41 eV, or 148% of their measured size. Differences between metals' self-diffusion were off by 0.50 eV, or 54% of their measured size. Most guests' measurements are of the triple product, which includes segregation, and were compared with the route's top over the guest in the perfect crystal. The median of three of our higher-energy boundaries stood for a polycrystal. Each was taken in its easiest direction, though a real polycrystal needs the harder ones too."], "members": [{"member": "Σ11 (113)[1-10] symmetric tilt boundary", "r²SCAN": -0.37, "PBEsol": -0.48, "RPBE": -0.26}, {"member": "Σ5 (310)[001] symmetric tilt boundary", "r²SCAN": -0.61, "PBEsol": -0.7, "RPBE": -0.48}, {"member": "Σ5 (210)[001] symmetric tilt boundary", "r²SCAN": -0.42, "PBEsol": -0.55, "RPBE": -0.29}], "agreement": {"margin": 0.05, "all methods": {"on_each_member's_sign": {"agree": 3, "disagree": 0}, "on_each_pair's_order": {"agree": 2, "disagree": 0, "too_close_to_tell": 1}}, "PBEsol against r²SCAN": {"on_each_member's_sign": {"agree": 3, "disagree": 0}, "on_each_pair's_order": {"agree": 2, "disagree": 0, "too_close_to_tell": 1}, "mean_difference": -0.11, "mean_absolute_difference_as_percent_of_the_mean_size": 23.6, "mean_absolute_difference_in_changes_between_members_as_percent_of_their_mean_size": 16.7}, "RPBE against r²SCAN": {"on_each_member's_sign": {"agree": 3, "disagree": 0}, "on_each_pair's_order": {"agree": 2, "disagree": 0, "too_close_to_tell": 1}, "mean_difference": 0.123, "mean_absolute_difference_as_percent_of_the_mean_size": 26.4, "mean_absolute_difference_in_changes_between_members_as_percent_of_their_mean_size": 8.3}}}, {"quantity": "activation energy in the easiest direction less the perfect crystal's, in eV", "methods_and_checks": ["r²SCAN forms and saddles in the DFT code, from a learned potential's search, with the other methods as single points on those structures, scaled to their own lattices. They're at 0 K, with one defect in a small periodic cell. Each activation energy counts from the lowest state in its own cell, so a boundary that binds the mover can have a higher one than the crystal and still carry more. H, B, C, N and O were made to travel only as interstitials. This sort missed its lab check, of activation energies in metals. Differences between guests in one metal were off by 0.41 eV, or 148% of their measured size. Differences between metals' self-diffusion were off by 0.50 eV, or 54% of their measured size. Most guests' measurements are of the triple product, which includes segregation, and were compared with the route's top over the guest in the perfect crystal. The median of three of our higher-energy boundaries stood for a polycrystal. Each was taken in its easiest direction, though a real polycrystal needs the harder ones too."], "members": [{"member": "Σ11 (113)[1-10] symmetric tilt boundary", "r²SCAN": 0.07, "PBEsol": 0.12, "RPBE": 0.03}, {"member": "Σ5 (310)[001] symmetric tilt boundary", "r²SCAN": -0.23, "PBEsol": -0.28, "RPBE": -0.18}, {"member": "Σ5 (210)[001] symmetric tilt boundary", "r²SCAN": -0.34, "PBEsol": -0.39, "RPBE": -0.27}], "agreement": {"margin": 0.05, "all methods": {"on_each_member's_sign": {"agree": 2, "disagree": 0, "too_close_to_tell": 1}, "on_each_pair's_order": {"agree": 3, "disagree": 0}}, "PBEsol against r²SCAN": {"on_each_member's_sign": {"agree": 3, "disagree": 0}, "on_each_pair's_order": {"agree": 3, "disagree": 0}, "mean_difference": -0.0167, "mean_absolute_difference_as_percent_of_the_mean_size": 23.4, "mean_absolute_difference_in_changes_between_members_as_percent_of_their_mean_size": 24.4}, "RPBE against r²SCAN": {"on_each_member's_sign": {"agree": 2, "disagree": 0, "too_close_to_tell": 1}, "on_each_pair's_order": {"agree": 3, "disagree": 0}, "mean_difference": 0.0267, "mean_absolute_difference_as_percent_of_the_mean_size": 25.0, "mean_absolute_difference_in_changes_between_members_as_percent_of_their_mean_size": 26.8}}}, {"quantity": "activation energy of that mover's dilute flux in the easiest direction less the perfect crystal's, in eV (with the segregation energy counted)", "methods_and_checks": ["r²SCAN forms and saddles in the DFT code, from a learned potential's search, with the other methods as single points on those structures, scaled to their own lattices. They're at 0 K, with one defect in a small periodic cell. Each activation energy counts from the lowest state in its own cell, so a boundary that binds the mover can have a higher one than the crystal and still carry more. H, B, C, N and O were made to travel only as interstitials. This sort missed its lab check, of activation energies in metals. Differences between guests in one metal were off by 0.41 eV, or 148% of their measured size. Differences between metals' self-diffusion were off by 0.50 eV, or 54% of their measured size. Most guests' measurements are of the triple product, which includes segregation, and were compared with the route's top over the guest in the perfect crystal. The median of three of our higher-energy boundaries stood for a polycrystal. Each was taken in its easiest direction, though a real polycrystal needs the harder ones too."], "members": [{"member": "Σ11 (113)[1-10] symmetric tilt boundary", "r²SCAN": -0.29, "PBEsol": -0.36, "RPBE": -0.24}, {"member": "Σ5 (310)[001] symmetric tilt boundary", "r²SCAN": -0.84, "PBEsol": -0.98, "RPBE": -0.66}, {"member": "Σ5 (210)[001] symmetric tilt boundary", "r²SCAN": -0.76, "PBEsol": -0.94, "RPBE": -0.57}], "agreement": {"margin": 0.05, "all methods": {"on_each_member's_sign": {"agree": 3, "disagree": 0}, "on_each_pair's_order": {"agree": 2, "disagree": 0, "too_close_to_tell": 1}}, "PBEsol against r²SCAN": {"on_each_member's_sign": {"agree": 3, "disagree": 0}, "on_each_pair's_order": {"agree": 2, "disagree": 0, "too_close_to_tell": 1}, "mean_difference": -0.13, "mean_absolute_difference_as_percent_of_the_mean_size": 20.6, "mean_absolute_difference_in_changes_between_members_as_percent_of_their_mean_size": 20.0}, "RPBE against r²SCAN": {"on_each_member's_sign": {"agree": 3, "disagree": 0}, "on_each_pair's_order": {"agree": 3, "disagree": 0}, "mean_difference": 0.14, "mean_absolute_difference_as_percent_of_the_mean_size": 22.2, "mean_absolute_difference_in_changes_between_members_as_percent_of_their_mean_size": 25.5}}}]}